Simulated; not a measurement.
{"series": "Thermal ALD on Mo(111) from Mo(CO)6", "what_changes": "the co-reactant", "about": "These values are gathered from the members' own records, and the series may have further members that aren't given here. A pair of members is compared in the methods that have both. The methods disagree on it if two put it in opposite orders, each by more than any stated margin, and it's otherwise too close to tell if one is within that margin. Signs are counted likewise. A percentage is null where the mean size is within the margin. Agreement between methods doesn't show that they're right.", "quantities": [{"quantity": "the width of the film's window of self-limited growth up to 400 °C, in K (25 for each temperature in it)", "methods_and_checks": ["Our own mean-field simulations of thermal ALD on one face of the film, every 25 °C from 50 to 650 °C, with rate constants from plane-wave DFT: rev-vdW-DF2's structures and vibrations, and each functional's single points. Doses are 10 Pa of the precursor for 2 s and 100 Pa of each co-reactant for 10 s. optB88-vdW is close kin to rev-vdW-DF2, and RPBE has no dispersion, which can give a molecule a false barrier to landing. The model has only the film's own surface and buries free carbon only where a quantity says so, so it can miss the decomposition that ends a real window. It assumes that by-products never return, so that an uphill cycle can run, that a dose of Si or B limits itself, and that just one layer of a compound film can react in a cycle, and mixes freely. It also assumes that H and a co-reactant's own species don't crowd the precursor's, though in DFT's layers they do. Many windows rest on that, so a note gives rev-vdW-DF2's value with shared crowding where it differs. Each cycle has its own list of steps, whose choice can change a carbon-bearing precursor's growth hundreds of times, and decide whether there is any. A full layer can jam, since a step's products need their whole size in it, which can give a false lack of growth. Growth can be very sensitive to those sizes: making one residue 7% smaller cut one cycle's a hundredfold, and giving fragments that differ only in H their own sizes, in place of one, moved some onsets by over 200 K, in several functionals alike. Growth counts as the film's where it's near its composition, the precursor doesn't go on depositing with its residues, and no one foreign solid stays favoured, with over one atom a nm² of its foreign elements on the face, through all the doses (in unlimited growth, the precursor's) of the last cycle, or of most of the last ones where they swing. One usually is after some dose, so a real film may be impure. Growth doesn't count as self-limited where a longer dose of the precursor, or of a co-reactant with Al or Zn, was found to raise the deposit steeply, to several layers. All four functionals put every checked deposition from a halide, a carbonyl or RuO4 too far uphill, by about half of its enthalpy's mean size, so a lack of growth, or etching, may be false even where they agree. This model missed our pass mark against published processes (70% of each outcome right, and temperatures within 50 K, better than guessing their median and 75% in order). So did an earlier version, whose cases guided its changes. It ran at its own doses, on flat faces, and is fitted to no case, but wasn't built blind to any. Growth counted, self-limited or not, at any temperature that the paper tried, unless one foreign solid stayed favoured. The figures are rev-vdW-DF2's. Its new cases are too few for a pass. Of 6 processes that grew the metal, it grew it in 3, but all of those are just old cases with one more dose. In 6 that grew an oxide or a nitride, it grew no metal, but nothing else either. For 7 precursors, its temperatures of decomposition were a mean 219 K from the published ones (42% of the absolute temperature; +162 K with its sign), or 120 K (23%; +40 K) if their carbon can become graphite, against 85 K for guessing their median. Many of the published ones are only upper bounds, and one is disputed. On the old cases, which are no test of the changes, it grew the metal in 19 of the 24 that did (RPBE in 4, and rev-vdW-DF2 in 2 if every adsorbate crowds every other), and wrongly in 3 of the 11 that didn't. It was off by 78 K (16%; +58 K) in 18 lowest reported temperatures of growth, against 47 K for guessing, and by 267 K (50%; +255 K) in 8 of decomposition, or 126 K (24%; +37 K) with graphite, against 86 K. Temperatures outside 50 to 650 °C count as those ends, and without graphite 9 of the 15 precursors didn't decompose below 650 °C. Most of the processes that grew the metal burn the ligands of Ru, Rh or Ir, and none confirms the model's growth from a chloride, or of a silicide or an aluminide. The model also missed our pass mark on published processes for Co, Cu, Ni, Pt, W and four nitrides, with no silicide or aluminide among them. They were listed beforehand, but the model was then changed after runs on closely related cycles, and a few weren't calculated. In rev-vdW-DF2 it grew the metal in 13 of 15 that did (7 if every adsorbate crowds every other, and 4 in RPBE), though two of those were only a Cu precursor's own decomposition. The count stayed at 13 until more of nitrogen's steps were added, which made it 14, but that came after these results had been seen, so the gain is no test. It grew the metal in just 2 of 12 more that had been set aside as poorer tests. It grew a conducting nitride in 2 of 10 that did, and only from 450 °C. Of 28 that gave an oxide, another nitride or nothing, it wrongly grew the conductor in 11 (4 with that crowding), and nothing in 14. With O₂ or O₃ as the only co-reactant, all 12 processes of Co, Cu, Ni and W really gave oxides, but it gave the metal in 7. It was off by a mean 122 K (23% of the absolute temperature; +89 K with its sign) in 11 lowest reported temperatures of growth, most of all on the nitrides, against 79 K for guessing their median. In 11 temperatures of decomposition, many only bounds and none on Cu or Ni, it was off by 264 K (51%; +264 K), or 135 K (26%; +84 K) with graphite, against 66 K. Those figures count as 650 °C the 2 that didn't grow below that, and the 7 that didn't decompose (1 with graphite)."], "members": [{"member": "CH3OH", "note": "The precursor's carbon has no sink in the model's main runs, so any that stays shuts the face, and limits the growth by assumption. A lack of deposition by the precursor alone, or a window's upper end, is therefore no sign that it's stable. In the other limit, if its carbon can also become graphite with no barrier, which may be too easy, the precursor alone first goes on depositing at 100 °C in rev-vdW-DF2. Only bare C atoms and chains become graphite, so any other fragments can jam the face, and delay that by over 100 K. In r²SCAN+rVV10 the equations couldn't be integrated at some temperatures up to 400 °C, which count as giving no growth.", "rev-vdW-DF2": 0.0, "r²SCAN+rVV10": 0.0, "optB88-vdW": 0.0, "RPBE": 0.0}, {"member": "H2", "note": "The precursor's carbon has no sink in the model's main runs, so any that stays shuts the face, and limits the growth by assumption. A lack of deposition by the precursor alone, or a window's upper end, is therefore no sign that it's stable. In the other limit, if its carbon can also become graphite with no barrier, which may be too easy, the precursor alone first goes on depositing at 100 °C in rev-vdW-DF2. Only bare C atoms and chains become graphite, so any other fragments can jam the face, and delay that by over 100 K. In r²SCAN+rVV10 the equations couldn't be integrated at some temperatures up to 400 °C, which count as giving no growth.", "rev-vdW-DF2": 0.0, "r²SCAN+rVV10": 0.0, "optB88-vdW": 0.0, "RPBE": 0.0}, {"member": "H2O", "note": "At 200 °C in RPBE the deposit rises in step with the precursor's dose, though the precursor alone deposits almost nothing. That run has only the shared steps, and may crowd the precursor's own O, N or Si differently, so either result may be false. The precursor's carbon has no sink in the model's main runs, so any that stays shuts the face, and limits the growth by assumption. A lack of deposition by the precursor alone, or a window's upper end, is therefore no sign that it's stable. In the other limit, if its carbon can also become graphite with no barrier, which may be too easy, the precursor alone first goes on depositing at 100 °C in rev-vdW-DF2. Only bare C atoms and chains become graphite, so any other fragments can jam the face, and delay that by over 100 K. In r²SCAN+rVV10 the equations couldn't be integrated at some temperatures up to 400 °C, which count as giving no growth. Near or below the simulated amounts of O*, DFT's layers rebuild the face or react, so their saturation is unsure, and a real face may go on reacting.", "rev-vdW-DF2": 0.0, "r²SCAN+rVV10": 0.0, "optB88-vdW": 0.0, "RPBE": 0.0}, {"member": "HCOOH", "note": "At 200 °C in RPBE the deposit rises in step with the precursor's dose, though the precursor alone deposits almost nothing. That run has only the shared steps, and may crowd the precursor's own O, N or Si differently, so either result may be false. The precursor's carbon has no sink in the model's main runs, so any that stays shuts the face, and limits the growth by assumption. A lack of deposition by the precursor alone, or a window's upper end, is therefore no sign that it's stable. In the other limit, if its carbon can also become graphite with no barrier, which may be too easy, the precursor alone first goes on depositing at 100 °C in rev-vdW-DF2. Only bare C atoms and chains become graphite, so any other fragments can jam the face, and delay that by over 100 K. In r²SCAN+rVV10 the equations couldn't be integrated at some temperatures up to 400 °C, which count as giving no growth. At 50 °C in rev-vdW-DF2 the cycles don't settle, but swing, and their mean is given. Such swings need the model's uniform layer, and may not be real. Near or below the simulated amounts of O*, DFT's layers rebuild the face or react, so their saturation is unsure, and a real face may go on reacting.", "rev-vdW-DF2": 0.0, "r²SCAN+rVV10": 0.0, "optB88-vdW": 0.0, "RPBE": 0.0}, {"member": "N2H4", "note": "The precursor's carbon has no sink in the model's main runs, so any that stays shuts the face, and limits the growth by assumption. A lack of deposition by the precursor alone, or a window's upper end, is therefore no sign that it's stable. In the other limit, if its carbon can also become graphite with no barrier, which may be too easy, the precursor alone first goes on depositing at 100 °C in rev-vdW-DF2. Only bare C atoms and chains become graphite, so any other fragments can jam the face, and delay that by over 100 K. In r²SCAN+rVV10 the equations couldn't be integrated at some temperatures up to 400 °C, which count as giving no growth. Growth counts as self-limited at 200 °C in optB88-vdW, though it's unlimited at a lower temperature. Only thresholds tell the two apart, so it may still rise in step with the dose. Near or below the simulated amounts of N*, DFT's layers rebuild the face or react, so their saturation is unsure, and a real face may go on reacting.", "rev-vdW-DF2": 0.0, "r²SCAN+rVV10": 0.0, "optB88-vdW": 0.0, "RPBE": 0.0}, {"member": "NH3", "note": "The precursor's carbon has no sink in the model's main runs, so any that stays shuts the face, and limits the growth by assumption. A lack of deposition by the precursor alone, or a window's upper end, is therefore no sign that it's stable. In the other limit, if its carbon can also become graphite with no barrier, which may be too easy, the precursor alone first goes on depositing at 100 °C in rev-vdW-DF2. Only bare C atoms and chains become graphite, so any other fragments can jam the face, and delay that by over 100 K. In r²SCAN+rVV10 the equations couldn't be integrated at some temperatures up to 400 °C, which count as giving no growth. Growth counts as self-limited at 200 °C in optB88-vdW, though it's unlimited at a lower temperature. Only thresholds tell the two apart, so it may still rise in step with the dose. Near or below the simulated amounts of N*, DFT's layers rebuild the face or react, so their saturation is unsure, and a real face may go on reacting.", "rev-vdW-DF2": 0.0, "r²SCAN+rVV10": 0.0, "optB88-vdW": 0.0, "RPBE": 0.0}, {"member": "O2", "note": "With O2 or O3 alone, all 12 checked published processes of Co, Cu, Ni and W gave oxides, which can't grow in these cycles, so the growth of metallic Mo is probably false. At 175 to 200 °C in RPBE the deposit rises in step with the precursor's dose, though the precursor alone deposits almost nothing. That run has only the shared steps, and may crowd the precursor's own O, N or Si differently, so either result may be false. The precursor's carbon has no sink in the model's main runs, so any that stays shuts the face, and limits the growth by assumption. A lack of deposition by the precursor alone, or a window's upper end, is therefore no sign that it's stable. In the other limit, if its carbon can also become graphite with no barrier, which may be too easy, the precursor alone first goes on depositing at 100 °C in rev-vdW-DF2. Only bare C atoms and chains become graphite, so any other fragments can jam the face, and delay that by over 100 K. In r²SCAN+rVV10 the equations couldn't be integrated at some temperatures up to 400 °C, which count as giving no growth. MoO3 leaves as fast as its vapour pressure in the model allows at 625 to 650 °C in rev-vdW-DF2; 300 to 375 °C in RPBE. That rate is an upper bound, and the pressure can be several powers of ten off, so any etching, onset or end of growth there is unsure. Near or below the simulated amounts of O*, DFT's layers rebuild the face or react, so their saturation is unsure, and a real face may go on reacting.", "rev-vdW-DF2": 0.0, "r²SCAN+rVV10": 0.0, "optB88-vdW": 0.0, "RPBE": 0.0}, {"member": "O2 and then H2", "note": "At 175 to 200 °C in RPBE the deposit rises in step with the precursor's dose, though the precursor alone deposits almost nothing. That run has only the shared steps, and may crowd the precursor's own O, N or Si differently, so either result may be false. The precursor's carbon has no sink in the model's main runs, so any that stays shuts the face, and limits the growth by assumption. A lack of deposition by the precursor alone, or a window's upper end, is therefore no sign that it's stable. In the other limit, if its carbon can also become graphite with no barrier, which may be too easy, the precursor alone first goes on depositing at 100 °C in rev-vdW-DF2. Only bare C atoms and chains become graphite, so any other fragments can jam the face, and delay that by over 100 K. In r²SCAN+rVV10 the equations couldn't be integrated at some temperatures up to 400 °C, which count as giving no growth. MoO3 leaves as fast as its vapour pressure in the model allows at 625 to 650 °C in rev-vdW-DF2; 300 to 375 °C in RPBE. That rate is an upper bound, and the pressure can be several powers of ten off, so any etching, onset or end of growth there is unsure. Near or below the simulated amounts of O*, DFT's layers rebuild the face or react, so their saturation is unsure, and a real face may go on reacting.", "rev-vdW-DF2": 0.0, "r²SCAN+rVV10": 0.0, "optB88-vdW": 0.0, "RPBE": 0.0}, {"member": "O3", "note": "With O2 or O3 alone, all 12 checked published processes of Co, Cu, Ni and W gave oxides, which can't grow in these cycles, so the growth of metallic Mo is probably false. At 175 to 200 °C in RPBE the deposit rises in step with the precursor's dose, though the precursor alone deposits almost nothing. That run has only the shared steps, and may crowd the precursor's own O, N or Si differently, so either result may be false. The precursor's carbon has no sink in the model's main runs, so any that stays shuts the face, and limits the growth by assumption. A lack of deposition by the precursor alone, or a window's upper end, is therefore no sign that it's stable. In the other limit, if its carbon can also become graphite with no barrier, which may be too easy, the precursor alone first goes on depositing at 100 °C in rev-vdW-DF2. Only bare C atoms and chains become graphite, so any other fragments can jam the face, and delay that by over 100 K. In r²SCAN+rVV10 the equations couldn't be integrated at some temperatures up to 400 °C, which count as giving no growth. MoO3 leaves as fast as its vapour pressure in the model allows at 625 to 650 °C in rev-vdW-DF2; 300 to 375 °C in RPBE. That rate is an upper bound, and the pressure can be several powers of ten off, so any etching, onset or end of growth there is unsure. Near or below the simulated amounts of O*, DFT's layers rebuild the face or react, so their saturation is unsure, and a real face may go on reacting.", "rev-vdW-DF2": 0.0, "r²SCAN+rVV10": 0.0, "optB88-vdW": 0.0, "RPBE": 0.0}, {"member": "O3 and then H2", "note": "At 175 to 200 °C in RPBE the deposit rises in step with the precursor's dose, though the precursor alone deposits almost nothing. That run has only the shared steps, and may crowd the precursor's own O, N or Si differently, so either result may be false. The precursor's carbon has no sink in the model's main runs, so any that stays shuts the face, and limits the growth by assumption. A lack of deposition by the precursor alone, or a window's upper end, is therefore no sign that it's stable. In the other limit, if its carbon can also become graphite with no barrier, which may be too easy, the precursor alone first goes on depositing at 100 °C in rev-vdW-DF2. Only bare C atoms and chains become graphite, so any other fragments can jam the face, and delay that by over 100 K. In r²SCAN+rVV10 the equations couldn't be integrated at some temperatures up to 400 °C, which count as giving no growth. MoO3 leaves as fast as its vapour pressure in the model allows at 625 to 650 °C in rev-vdW-DF2; 300 to 375 °C in RPBE. That rate is an upper bound, and the pressure can be several powers of ten off, so any etching, onset or end of growth there is unsure. Near or below the simulated amounts of O*, DFT's layers rebuild the face or react, so their saturation is unsure, and a real face may go on reacting.", "rev-vdW-DF2": 0.0, "r²SCAN+rVV10": 0.0, "optB88-vdW": 0.0, "RPBE": 0.0}], "agreement": {"margin": 25.0, "all methods but RPBE": {"on_each_member's_sign": {"agree": 0, "disagree": 0, "too_close_to_tell": 10}, "on_each_pair's_order": {"agree": 0, "disagree": 0, "too_close_to_tell": 45}}, "all methods": {"on_each_member's_sign": {"agree": 0, "disagree": 0, "too_close_to_tell": 10}, "on_each_pair's_order": {"agree": 0, "disagree": 0, "too_close_to_tell": 45}}, "r²SCAN+rVV10 against rev-vdW-DF2": {"on_each_member's_sign": {"agree": 0, "disagree": 0, "too_close_to_tell": 10}, "on_each_pair's_order": {"agree": 0, "disagree": 0, "too_close_to_tell": 45}, "mean_difference": 0.0, "mean_absolute_difference_as_percent_of_the_mean_size": null, "mean_absolute_difference_in_changes_between_members_as_percent_of_their_mean_size": null}, "optB88-vdW against rev-vdW-DF2": {"on_each_member's_sign": {"agree": 0, "disagree": 0, "too_close_to_tell": 10}, "on_each_pair's_order": {"agree": 0, "disagree": 0, "too_close_to_tell": 45}, "mean_difference": 0.0, "mean_absolute_difference_as_percent_of_the_mean_size": null, "mean_absolute_difference_in_changes_between_members_as_percent_of_their_mean_size": null}, "RPBE against rev-vdW-DF2": {"on_each_member's_sign": {"agree": 0, "disagree": 0, "too_close_to_tell": 10}, "on_each_pair's_order": {"agree": 0, "disagree": 0, "too_close_to_tell": 45}, "mean_difference": 0.0, "mean_absolute_difference_as_percent_of_the_mean_size": null, "mean_absolute_difference_in_changes_between_members_as_percent_of_their_mean_size": null}}}]}